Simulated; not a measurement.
{"property": "how strain changes a point defect's energies", "host": "silicon", "formula": "Si", "defect": "Pt on a site of Si paired with an interstitial C", "symbol": "Pt_Si–C_i", "method": "Plane-wave PAW DFT, in a supercell of 256 sites with one k-point away from Γ, Gaussian smearing of 0.01 eV and no symmetry, at 0 K and without vibrations, dispersion or spin–orbit coupling. Each charge starts from its own lowest site, structure and spin, which a search of many sites, rebonded shapes and random moves had found in r²SCAN and HSE06, without strain and with an older build. HSE06 relaxed the atoms to 0.005 eV/Å without strain, and to 0.01 at each strain of the series. DD-r²SCAN and r²SCAN each moved the atoms again, without strain. Each method has its own lattice and elastic constants, and its cutoff's middle is 390 eV in HSE06, 570 eV in DD-r²SCAN and 570 eV in r²SCAN. DD-r²SCAN is a dielectric-dependent global hybrid on r²SCAN, whose 8.5% of exact exchange is the inverse of r²SCAN's optical permittivity. G₀W₀ gives only the slope of the host's gap, on r²SCAN's orbitals and lattice and among 6×6×6 k-points, and warned that its gap or screening isn't converged. Each relaxed cell was searched for lower electronic states, with an open shell's net spin held. A strained one starts from the unstrained structure and magnetic order, so another form may come lower under strain. Dipoles come from the stress less the perfect supercell's, averaged over the defect's own symmetry. Charged formation energies have Kumagai and Oba's correction, with r²SCAN's static permittivity and its slope in the strain. Their dipoles take the band edge's own slope, in place of the program's estimated offset.", "known_error": "Against measurements, and as a share of their mean size, HSE06 missed the volumes of 12 dopants in Si, Ge, GaAs and diamond by 20% on average, the pressure shifts of 16 levels in Si, Ge, GaAs and InP by 19%, and the traceless dipoles of 6 defects in Si and diamond by 26%, with every clear sign right. Most of those levels' shifts are largely the band's own. No other host was checked, and so no oxide or nitride.", "definitions": "Strain and stress are positive in tension. The conventional cell's a lies along x and its b in the plane of x and y, and tensors are listed as xx, yy, zz, yz, xz and xy. The elastic dipole is minus the formation energy's slope in the strain, with the atoms' chemical potentials fixed. The relaxation volume is that energy's slope in the pressure, where 1 Å³ is 6.24 meV/GPa. It's the crystal's change of volume at a fixed number of sites. An atom's listed neighbours are only its nearest, and may leave out bonds that are over about a tenth longer. A charged defect's values depend on where its electrons go, and have the Fermi level tied to the valence band's top unless they name the conduction band. Where a strain splits either edge, dipoles and slopes take its mean, while the series takes the highest valence state and the lowest conduction one. Under biaxial strain the crystal is a film on the named plane with a free face, and under uniaxial stress a bar along the named direction with free sides, both by linear elasticity. Slopes are for the printed orientation under each equivalent plane or direction. The series takes at each sign the one that lowers the energy most, as if the defect could turn.", "notes": ["By the search it can also take the charge 0 and +1, at which it wasn't strained."], "host_crystal": {"space_group": "Fd-3m", "a_b_c_Å": {"HSE06": [5.439, 5.439, 5.439], "DD-r²SCAN": [5.438, 5.438, 5.438], "r²SCAN": [5.444, 5.444, 5.444]}, "volume_per_atom_Å3": {"HSE06": 20.11, "DD-r²SCAN": 20.1, "r²SCAN": 20.17}, "bulk_modulus_GPa": {"HSE06": 98, "DD-r²SCAN": 99, "r²SCAN": 97}, "elastic_constants_in_HSE06_GPa": {"C11": 169, "C12": 63, "C44": 81}, "band_gap_eV": {"HSE06": 1.14, "DD-r²SCAN": 1.13, "r²SCAN": 0.77}, "gap_under_pressure_meV_per_GPa": {"HSE06": -17.8, "DD-r²SCAN": -17.0, "r²SCAN": -17.7, "G₀W₀": -15.4}, "dipole_to_add_per_unit_charge_for_the_conduction_band_in_HSE06_eV": [-1.7, -1.7, -1.7, 0.0, 0.0, 0.0]}, "states": [{"charge": -1, "net_spin_μB": 1, "structure_in_HSE06": {"point_group_within_0.04_Å": "m", "in_words": "One Pt has 5 Si at 2.35 to 2.51 Å, and lies 0.60 Å from a site of Si, which in the perfect crystal has 4 neighbours at a mean 2.35 Å. One C lies between the sites, with 3 Si at 1.81 to 1.86 Å. One Si has 1 C at 1.82 Å, 2 Si at 2.34 Å and 1 Pt at 2.51 Å, and lies 0.97 Å from a site of Si, which in the perfect crystal has 4 neighbours at a mean 2.35 Å. The host's other largest moves are Si by 0.55 Å and Si by 0.37 Å. The largest moments, in μB, are 0.46 on C.", "nearest_atoms_Å": ["Pt -1.35 -1.35 -0.15", "Si 0.37 0.37 -0.73", "C 0.98 0.98 0.88", "Si 2.22 2.22 1.36", "Si -0.22 -0.22 1.64", "Si 2.27 -0.54 -1.74", "Si -0.54 2.27 -1.74", "Si -2.96 -0.53 -1.65", "Si -0.53 -2.97 -1.65", "Si -2.88 -2.89 1.04"]}, "Bader_charges_and_volumes_in_HSE06": "Pt -1.74 e and 28.2 Å³; C -2.34 e and 19.2 Å³; Si +1.01 e and 13.5 Å³", "elastic_dipole_eV": {"HSE06": [-7.7, -7.7, 16.0, 4.0, 4.0, -1.1], "DD-r²SCAN": [-7.6, -7.6, 16.5, 4.1, 4.1, -1.3], "r²SCAN": [-7.4, -7.4, 16.1, 4.0, 4.0, -1.3]}, "relaxation_volume_Å3": {"HSE06": 0.4, "DD-r²SCAN": 0.7, "r²SCAN": 0.7}, "relaxation_volume_with_the_Fermi_level_at_the_conduction_band_Å3": {"HSE06": 3.2, "DD-r²SCAN": 3.4, "r²SCAN": 3.5}, "slopes_of_the_formation_energy": {"meV_per_%_of_biaxial_strain": {"(0 0 1)": {"HSE06": 272, "DD-r²SCAN": 272, "r²SCAN": 265}, "(0 1 0), (1 0 0)": {"HSE06": -141, "DD-r²SCAN": -144, "r²SCAN": -141}}, "meV_per_%_of_strain_under_uniaxial_stress": {"[1 1 0]": {"HSE06": 139, "DD-r²SCAN": 141, "r²SCAN": 138}, "[1 -1 0]": {"HSE06": 115, "DD-r²SCAN": 114, "r²SCAN": 110}, "[1 0 -1], [0 1 -1]": {"HSE06": -23, "DD-r²SCAN": -24, "r²SCAN": -24}, "[0 1 1], [1 0 1]": {"HSE06": -108, "DD-r²SCAN": -111, "r²SCAN": -108}}}}], "agreement_of_the_methods": "Each of the defect's volumes and slopes has 3 methods. Of the 8 that aren't close to zero, they agree on every sign, and their range is a median 3% of the largest size.", "series_in_HSE06": {"hydrostatic_pressure": {"volume_change_%": [-1.5, 0.0, 1.5], "pressure_GPa": [1.52, 0.0, -1.42], "band_gap_eV": [1.109, 1.136, 1.162], "charge_-1": {"change_in_formation_energy_meV": [3, 0, -4], "mean_distance_from_Pt_to_its_5_nearest_Si_Å": [2.406, 2.417, 2.429], "mean_distance_from_C_to_its_3_nearest_Si_Å": [1.828, 1.833, 1.838]}}, "biaxial_strain_on_(0 0 1)_unless_another_is_named": {"strain_%": [-2.0, -1.0, 0.0, 1.0, 2.0], "stress_GPa": [-3.92, -1.9, 0.0, 1.8, 3.49], "volume_change_per_unit_strain": 1.26, "band_gap_eV": [0.89, 1.015, 1.136, 0.965, 0.799], "rise_of_the_valence_top_beyond_its_mean_slope_meV": [97, 46, 0, 86, 169], "what_spin–orbit_coupling_would_add_to_that_rise_meV": [0, 0, 0, -14, -16], "charge_-1": {"plane": ["(0 0 1)", "(0 0 1)", null, "(0 1 0)", "(0 1 0)"], "change_in_formation_energy_meV": [-672, -326, 0, -235, -480], "mean_distance_from_Pt_to_its_5_nearest_Si_Å": [2.394, 2.406, 2.417, 2.425, 2.434], "mean_distance_from_C_to_its_3_nearest_Si_Å": [1.823, 1.828, 1.833, 1.837, 1.84]}}, "uniaxial_stress_along_[1 1 0]_unless_another_is_named": {"strain_%": [-1.0, 0.0, 1.0], "stress_GPa": [-1.76, 0.0, 1.7], "volume_change_per_unit_strain": 0.59, "band_gap_eV": [1.027, 1.136, 1.048], "rise_of_the_valence_top_beyond_its_mean_slope_meV": [74, 0, 40], "what_spin–orbit_coupling_would_add_to_that_rise_meV": [-13, 0, -5], "charge_-1": {"direction": ["[1 1 0]", null, "[0 1 1]"], "change_in_formation_energy_meV": [-213, 0, -161], "mean_distance_from_Pt_to_its_5_nearest_Si_Å": [2.409, 2.417, 2.421], "mean_distance_from_C_to_its_3_nearest_Si_Å": [1.829, 1.833, 1.836]}}}, "run_times": ["HSE06 relaxation and search for lower states of the perfect supercell, in the DFT code (256 atoms): 30 s on one H200.", "HSE06 relaxation and search for lower states, in the DFT code (257 atoms): 45 s on one H100.", "HSE06 relaxations and searches for lower states under strain of the perfect supercell, in the DFT code, 3 runs (256 atoms): 59 to 105 s each on one H100.", "HSE06 relaxations and searches for lower states under strain of the perfect supercell, in the DFT code, 2 runs (256 atoms): 61 to 64 s each on one H200.", "HSE06 relaxations and searches for lower states under strain, in the DFT code (257 atoms): 289 s on one H100.", "DD-r²SCAN relaxation and search for lower states of the perfect supercell, in the DFT code (256 atoms): 62 s on one H200.", "DD-r²SCAN relaxation and search for lower states, in the DFT code (257 atoms): 74 s on one H100.", "r²SCAN relaxation and search for lower states of the perfect supercell, in the DFT code (256 atoms): 229 s on 16 vCPUs (AMD EPYC).", "r²SCAN relaxation and search for lower states, in the DFT code (257 atoms): 690 s on 16 vCPUs (AMD EPYC 9755)."]}